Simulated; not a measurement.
{"series": "Sb at the grain boundaries of Ru (hcp)", "what_changes": "the boundary", "about": "These values are gathered from the members' own records, and the series may have further members that aren't given here. A pair of members is compared in the methods that have both. The methods disagree on it if two put it in opposite orders, each by more than any stated margin, and it's otherwise too close to tell if one is within that margin. Signs are counted likewise. A percentage is null where the mean size is within the margin. Agreement between methods doesn't show that they're right.", "quantities": [{"quantity": "segregation energy, in eV: the guest's lowest form at the boundary less its lowest in the bulk, so negative where it's bound", "methods_and_checks": ["r²SCAN relaxations, from a learned potential's search, with the other methods as single points on those structures, scaled to their own lattices. They're at 0 K, with one guest in a small periodic cell. In our tests on 14 cases in metals, twice the area moved the lowest segregation energy by 0.04 eV on average (6% of the mean size, and at most 0.20 eV), and the change in the work of separation by 0.05 eV on average (5% of the mean size, and at most 0.39 eV). Harder searches on other potentials found a form over 0.05 eV lower, in the bulk or at the boundary, in none of 40 random cases, and on the faces in 1 of 40. This sort missed its lab check, of segregation energies in metals. Differences between guests' enthalpies in one metal were off by 0.43 eV, or 139% of their measured size. The median of three of our higher-energy boundaries stood for a polycrystal. Ours is the lowest site's energy at 0 K, while a measurement is made hot, and averages over many sites."], "members": [{"member": "(10-11)[1-210] symmetric tilt boundary", "r²SCAN": -0.31, "PBEsol": -0.33, "RPBE": -0.29}, {"member": "(10-12)[1-210] symmetric tilt boundary", "r²SCAN": -0.37, "PBEsol": -0.42, "RPBE": -0.38}, {"member": "Σ7 (21-30)[0001] symmetric tilt boundary", "r²SCAN": -1.4, "PBEsol": -1.49, "RPBE": -1.35}], "agreement": {"margin": 0.05, "all methods": {"on_each_member's_sign": {"agree": 3, "disagree": 0}, "on_each_pair's_order": {"agree": 3, "disagree": 0}}, "PBEsol against r²SCAN": {"on_each_member's_sign": {"agree": 3, "disagree": 0}, "on_each_pair's_order": {"agree": 3, "disagree": 0}, "mean_difference": -0.0533, "mean_absolute_difference_as_percent_of_the_mean_size": 7.7, "mean_absolute_difference_in_changes_between_members_as_percent_of_their_mean_size": 6.4}, "RPBE against r²SCAN": {"on_each_member's_sign": {"agree": 3, "disagree": 0}, "on_each_pair's_order": {"agree": 3, "disagree": 0}, "mean_difference": 0.02, "mean_absolute_difference_as_percent_of_the_mean_size": 3.8, "mean_absolute_difference_in_changes_between_members_as_percent_of_their_mean_size": 5.5}}}, {"quantity": "change in the ideal work of separation, in eV for each guest, when the boundary is parted into two free faces, with the guest in its lowest form on or just under either face", "methods_and_checks": ["r²SCAN relaxations, from a learned potential's search, with the other methods as single points on those structures, scaled to their own lattices. They're at 0 K, with one guest in a small periodic cell. In our tests on 14 cases in metals, twice the area moved the lowest segregation energy by 0.04 eV on average (6% of the mean size, and at most 0.20 eV), and the change in the work of separation by 0.05 eV on average (5% of the mean size, and at most 0.39 eV). Harder searches on other potentials found a form over 0.05 eV lower, in the bulk or at the boundary, in none of 40 random cases, and on the faces in 1 of 40. This sort passed its lab check, of the sign of a guest's effect on cohesion in metals. Most of those measurements are loose, and the size of the change is unchecked."], "members": [{"member": "(10-11)[1-210] symmetric tilt boundary", "r²SCAN": -3.03, "PBEsol": -2.95, "RPBE": -2.83}, {"member": "(10-12)[1-210] symmetric tilt boundary", "r²SCAN": -3.18, "PBEsol": -3.12, "RPBE": -2.91}, {"member": "Σ7 (21-30)[0001] symmetric tilt boundary", "note": "In r²SCAN, PBEsol and RPBE, on the faces, the cell without the guest is magnetic, which may be an artefact.", "r²SCAN": -2.07, "PBEsol": -1.99, "RPBE": -1.85}], "agreement": {"margin": 0.05, "all methods": {"on_each_member's_sign": {"agree": 3, "disagree": 0}, "on_each_pair's_order": {"agree": 3, "disagree": 0}}, "PBEsol against r²SCAN": {"on_each_member's_sign": {"agree": 3, "disagree": 0}, "on_each_pair's_order": {"agree": 3, "disagree": 0}, "mean_difference": 0.0733, "mean_absolute_difference_as_percent_of_the_mean_size": 2.7, "mean_absolute_difference_in_changes_between_members_as_percent_of_their_mean_size": 1.8}, "RPBE against r²SCAN": {"on_each_member's_sign": {"agree": 3, "disagree": 0}, "on_each_pair's_order": {"agree": 3, "disagree": 0}, "mean_difference": 0.23, "mean_absolute_difference_as_percent_of_the_mean_size": 8.3, "mean_absolute_difference_in_changes_between_members_as_percent_of_their_mean_size": 6.3}}}]}